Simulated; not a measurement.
{"material": "Cmc2₁ WP₂(111) on R-3m RbLaS₂(0001)", "family": "metals on semiconductors and insulators", "design": {"substrate": "RbLaS2", "film": "WP2", "fit": 1}, "method": "One abrupt interface between two stoichiometric slabs in vacuum, at 0 K, with the film strained to the substrate. Indices are on the axes of each space group's standard setting. Each crystal was relaxed beforehand in r²SCAN+rVV10 in VASP. The learned potential PET-MAD ranked its faces and endings, and with D3 chose the arrangement, and but for magnetic metals and some other magnets set the film's thinning and inner displacements and each slab's far face, which DFT holds as they are. r²SCAN+rVV10 in our DFT code (PAW, 480 eV, dipole correction) relaxed up to 6 Å on each side of the interface, and the same atoms of each slab alone, for up to three pairs of endings. The values are those of the pair with the highest work of separation less the cost of its two cuts, which is the potential's less what the bare slabs gain in DFT. Band edges are those of the unstrained bulk crystals in HSE06, plus any spin–orbit shift from r²SCAN in VASP, lined up by the atoms' potentials in each slab's middle, and followed to the interface along any field there.", "check_against_measurements": {"summary": "The barriers were compared with published measurements on 249 pairs, whatever face was measured and with a pair's two barriers related by its measured gap, and were 0.45 eV off for electrons and 0.53 for holes (root mean square), with the largest misses on wide gaps. Their differences between two substrates under one metal beat predicting none, though for electrons only narrowly without the gaps of over 5 eV, but those between two metals on one substrate didn't: they were 0.44 eV off against 0.38, though 70% of those measured at 0.2 eV or more had the right sign. The works were compared with those of 62 pairs, mostly from liquid drops on ceramics or glass and then raised by 28% (the median by which the solid metals' calculated surface energies exceed their liquids' measured surface tensions), and were 0.76 J/m² too high on average, most of all on nitrides, SiC and diamond, and their differences were worse than predicting none (1.04 against 0.54 J/m²). The dipole is unchecked. Where two metals' barriers were calculated to differ by 0.65 eV or more, the measured difference was typically a third of that, so a ranking of metals is the calculation's, and may not hold in real contacts. The 25 electron barriers that were calculated at 0.6 eV or less, with 1.5 eV or more for holes, were 0.5 eV too low on average. About a fifth of the library was added after this comparison: most of its magnets, ordered alloys and semimetals, every crystal of over 24 atoms, and those with Pr, Nd or a noble gas. Eleven electron barriers with those metals, seven of them Cr's, were then 0.77 eV off, or 0.43 without Cr on BN, which was 2.2 eV too low. Three more were stopped unfinished.", "properties": {"electron barrier": {"bar": "missed, with an error in a change of substrate of 0.63 eV, against a bar of 0.40 and 1.31 for predicting no change", "least_change_taken_as_resolved": "0.65 eV"}, "hole barrier": {"bar": "missed, with an error in a change of substrate of 0.80 eV, against a bar of 0.40 and 1.71 for predicting no change", "least_change_taken_as_resolved": "0.8 eV"}}, "failed": {"a barrier's change between two metals on one substrate": "an error of 0.44 eV, against a bar of 0.40 and 0.38 for predicting no change", "work of separation": "an error in a change of 1.04 J/m², against a bar of 0.45 and 0.54 for predicting no change"}}, "known_limit": "Against measurements of liquid metals on crystals with a gap, this method's works of separation did worse than predicting no change. They are those of ideal, clean faces, and can be many times the measured ones, above all on diamond, SiC and nitrides. Our DFT code often warns that a k-mesh, which is shifted off Γ, lacks the crystal's symmetry. For 107 bulk crystals with that warning, the HSE06 gaps were within 0.1 eV of VASP's. Its effect on the slabs is untested.", "warnings": ["Nothing tests how far the two crystals would react in time, or whether this interface could be grown. Other faces, endings or oxygen contents can give very different values."], "caution": "Some of these results are doubtful; see the notes after them.", "substrate": {"formula": "RbLaS2", "space_group": "R-3m", "lattice_lengths_A": [4.295, 4.295, 22.82], "face": "(0001)", "cells_in_the_ending": 2, "outer_planes_before_relaxing": "Rb, S₂ at 2.3 Å", "on_the_relaxed_bare_face": "each element's outermost atom lies at a depth of 0.0 Å for Rb, 1.9 Å for S and 3.4 Å for La", "hse06_gap_eV": 3.43, "r2scan_rvv10_gap_without_spin_orbit_coupling_eV": 2.92, "spin_orbit_coupling_included": true, "bare_ionisation_energy_eV": 2.78, "bare_electron_affinity_eV": -0.64}, "film": {"formula": "WP2", "space_group": "Cmc2_1", "lattice_lengths_A": [3.172, 11.144, 4.972], "face": "(111)", "cells_in_the_ending": 1, "outer_planes_before_relaxing": "P, W at 0.4 Å, WP₂ at 1.1 Å, P at 1.4 Å", "on_the_relaxed_bare_face": "each element's outermost atom lies at a depth of 0.0 Å for P and 0.8 Å for W", "note": "The lattice lengths are the unstrained crystal's, and the bare levels the strained film's.", "bare_work_function_eV": 4.64}, "fit": "2 cells of WP₂(111) on 4 of RbLaS₂(0001), with [11-2] along [1-100], in 63.9 Å² and 108 atoms; the film is strained by −1.8% and −3.7% in the plane and +1.2% along its normal", "values": {"electron_barrier_eV": 3.07, "hole_barrier_eV": 0.36, "work_of_separation_J_per_m2": 0.28, "shortest_distance_across_A": 3.45, "interface_dipole_eV": 2.22}, "standard_errors": {}, "definitions": {"electron_barrier_eV": "The substrate's conduction edge less the Fermi level.", "hole_barrier_eV": "The Fermi level less the substrate's valence edge.", "work_of_separation_J_per_m2": "The energy to part the interface into two relaxed slabs, with the film still strained.", "shortest_distance_across_A": "The shortest distance between an atom of the substrate and one of the film.", "interface_dipole_eV": "How far joining raises the film's levels against the substrate's, from where a common vacuum level puts them."}, "search": ["the learned potential PET-MAD, with D3's dispersion, relaxed 32 placings, and has a work of separation of 0.46 J/m² for this one", "RbLaS₂(0001) is made neutral by a partly filled outer plane, and ends, before relaxing and in 2 cells of its face, in Rb, S₂ at 2.3 Å", "WP₂ ends, before relaxing and in one cell of its face, in P, W at 0.4 Å, WP₂ at 1.1 Å, P at 1.4 Å"], "other_endings": [], "bonding": "shortest distance across 3.45 Å (W–Rb, the film's atom first); contacts within 1.17 times their covalent radii and 0.7 Å of both atoms' shortest: W–Rb 3.1 per nm² at 3.45–3.93 Å, P–Rb 4.7 per nm² at 3.48–3.68 Å", "structure": {"cell_A": [[-6.443, -3.72, 0.0], [4.295, -7.44, 0.0], [0.0, 0.0, 50.4]], "symbols": "Rb S S La La S S Rb Rb S S La La S S Rb Rb S S La La S S Rb Rb S S La La S S Rb Rb S S La La S S Rb Rb S S La La S S Rb P W P P W P P W P P W P P W P P W P P W P P W P P W P P W P P W P P W P P W P P W P P W P P W P P W P P W P P W P P W P", "substrate_atoms": 48, "positions_from_the_learned_potential_A": [[-2.18, -3.74, 6.84], [-4.28, -4.95, 8.85], [-0.04, -4.98, 8.79], [0.01, -2.47, 10.3], [-2.17, -6.21, 10.38], [-2.13, -3.7, 11.87], [4.27, -7.45, 11.87], [-0.0, -4.96, 14.11], [-4.3, -4.96, 14.11], [-2.15, -6.2, 16.38], [-0.0, -2.48, 16.38], [-6.44, -3.72, 17.91], [-2.15, -3.72, 17.91], [-2.15, -1.24, 19.44], [-4.3, -4.96, 19.44], [-0.0, -2.48, 21.71], [-2.15, -6.2, 21.71], [-2.17, -3.73, 23.87], [-2.13, -11.14, 23.89], [-4.31, -4.97, 25.49], [0.02, -4.96, 25.4], [-0.01, -2.49, 26.84], [0.03, -9.89, 26.95], [-2.06, -3.66, 28.95], [-0.04, -7.46, 6.84], [-2.13, -8.67, 8.85], [2.11, -8.7, 8.79], [2.16, -6.19, 10.3], [-0.02, -9.93, 10.38], [0.02, -7.42, 11.87], [2.12, -3.73, 11.87], [-2.15, -1.24, 14.11], [-2.15, -8.68, 14.11], [-4.3, -2.48, 16.38], [2.15, -6.2, 16.38], [-4.3, -7.44, 17.91], [-0.0, -7.44, 17.91], [0.0, -4.96, 19.44], [-2.15, -8.68, 19.44], [2.15, -6.2, 21.71], [-4.3, -2.48, 21.71], [-0.03, -7.46, 23.87], [-4.27, -7.43, 23.89], [-2.17, -8.69, 25.52], [2.16, -8.66, 25.41], [2.1, -6.22, 26.88], [-2.11, -6.18, 26.93], [0.02, -7.44, 29.1], [-2.33, -4.38, 43.56], [-1.43, -6.57, 43.1], [-3.73, -7.07, 43.37], [-0.4, -3.43, 43.19], [1.25, -5.06, 42.43], [0.65, -7.38, 42.26], [-2.07, -6.14, 40.93], [-0.03, -2.8, 40.71], [-2.45, -3.16, 40.71], [-0.23, -5.19, 40.44], [1.47, -6.82, 39.86], [1.96, -3.56, 39.5], [-0.69, -2.31, 38.33], [0.22, -4.53, 38.08], [-2.2, -4.92, 38.08], [0.06, -6.91, 37.83], [1.75, -8.56, 37.25], [2.24, -5.29, 36.87], [-0.42, -4.05, 35.7], [0.52, -6.27, 35.46], [-1.89, -6.7, 35.5], [1.39, -3.09, 35.19], [-2.27, -2.86, 34.61], [-2.83, -5.2, 34.35], [-0.07, -5.76, 33.0], [-4.59, -6.16, 32.94], [-0.6, -2.75, 32.49], [1.76, -4.73, 32.43], [-2.07, -4.67, 32.26], [-1.65, -1.12, 31.34], [3.04, -6.24, 43.56], [-0.36, -0.99, 43.1], [1.63, -8.93, 43.37], [-1.48, -9.01, 43.19], [-4.12, -3.2, 42.43], [-4.72, -5.52, 42.26], [3.3, -8.0, 40.93], [-1.1, -8.38, 40.71], [-3.52, -8.74, 40.71], [-5.6, -3.33, 40.44], [-3.9, -4.96, 39.86], [0.88, -9.14, 39.5], [-1.76, -7.89, 38.33], [-0.85, -10.11, 38.08], [3.17, -6.78, 38.08], [-5.31, -5.05, 37.83], [-3.62, -6.7, 37.25], [-3.13, -3.43, 36.87], [-1.5, -9.62, 35.7], [-4.86, -4.41, 35.46], [-0.82, -1.12, 35.49], [0.32, -8.67, 35.19], [-3.34, -8.43, 34.61], [2.54, -7.05, 34.33], [-5.44, -3.89, 33.01], [0.79, -8.02, 32.94], [-1.67, -8.32, 32.51], [-3.61, -2.87, 32.44], [3.31, -6.52, 32.24], [-2.75, -6.71, 31.36]], "relaxed_positions_A": [[-2.18, -3.74, 6.84], [-4.28, -4.95, 8.85], [-0.04, -4.98, 8.79], [0.01, -2.47, 10.3], [-2.17, -6.21, 10.38], [-2.13, -3.7, 11.87], [4.27, -7.45, 11.87], [0.0, -4.96, 14.11], [-4.3, -4.96, 14.11], [-2.15, -6.2, 16.38], [0.0, -2.48, 16.38], [-6.44, -3.72, 17.91], [-2.15, -3.72, 17.91], [-2.15, -1.24, 19.44], [-4.3, -4.96, 19.44], [0.0, -2.48, 21.71], [-2.15, -6.2, 21.71], [-2.17, -3.72, 23.95], [-2.13, -11.13, 23.98], [-4.31, -4.96, 25.55], [0.01, -4.95, 25.46], [-0.03, -2.49, 26.94], [0.03, -9.88, 27.03], [-2.12, -3.66, 28.98], [-0.04, -7.46, 6.84], [-2.13, -8.67, 8.85], [2.11, -8.7, 8.79], [2.16, -6.19, 10.3], [-0.02, -9.93, 10.38], [0.02, -7.42, 11.87], [2.12, -3.73, 11.87], [-2.15, -1.24, 14.11], [-2.15, -8.68, 14.11], [-4.3, -2.48, 16.38], [2.15, -6.2, 16.38], [-4.3, -7.44, 17.91], [0.0, -7.44, 17.91], [0.0, -4.96, 19.44], [-2.15, -8.68, 19.44], [2.15, -6.2, 21.71], [-4.3, -2.48, 21.71], [-0.03, -7.45, 23.95], [-4.27, -7.42, 23.98], [-2.17, -8.68, 25.57], [2.15, -8.66, 25.46], [2.1, -6.21, 26.98], [-2.11, -6.17, 27.01], [0.01, -7.39, 29.11], [-2.33, -4.37, 43.61], [-1.43, -6.56, 43.15], [-3.74, -7.06, 43.41], [-0.4, -3.42, 43.24], [1.25, -5.05, 42.47], [0.65, -7.37, 42.3], [-2.07, -6.13, 40.98], [-0.03, -2.79, 40.76], [-2.45, -3.16, 40.75], [-0.23, -5.18, 40.49], [1.47, -6.81, 39.91], [1.96, -3.55, 39.55], [-0.69, -2.3, 38.38], [0.22, -4.52, 38.13], [-2.2, -4.91, 38.13], [0.06, -6.9, 37.87], [1.75, -8.55, 37.3], [2.24, -5.28, 36.91], [-0.41, -4.03, 35.75], [0.53, -6.27, 35.5], [-1.89, -6.68, 35.53], [1.41, -3.08, 35.2], [-2.27, -2.85, 34.64], [-2.83, -5.2, 34.34], [-0.08, -5.76, 33.07], [-4.54, -6.19, 32.89], [-0.6, -2.81, 32.55], [1.75, -4.79, 32.48], [-2.06, -4.73, 32.26], [-1.65, -1.17, 31.37], [3.04, -6.23, 43.61], [-0.36, -0.98, 43.15], [1.63, -8.92, 43.41], [-1.48, -9.0, 43.24], [-4.12, -3.19, 42.47], [-4.72, -5.51, 42.3], [3.29, -7.99, 40.98], [-1.11, -8.37, 40.76], [-3.52, -8.73, 40.75], [-5.6, -3.32, 40.49], [-3.9, -4.95, 39.91], [0.88, -9.13, 39.55], [-1.76, -7.88, 38.38], [-0.85, -10.1, 38.13], [3.17, -6.77, 38.13], [-5.31, -5.04, 37.87], [-3.62, -6.69, 37.3], [-3.13, -3.42, 36.91], [-1.48, -9.6, 35.75], [-4.85, -4.41, 35.5], [-0.82, -1.1, 35.52], [0.34, -8.66, 35.21], [-3.34, -8.43, 34.64], [2.56, -7.05, 34.33], [-5.46, -3.9, 33.07], [0.84, -8.05, 32.9], [-1.67, -8.37, 32.55], [-3.62, -2.95, 32.49], [3.3, -6.57, 32.23], [-2.75, -6.75, 31.36]], "largest_force_eV_per_A": 0.046}, "notes_on_the_results": {"warnings": ["RbLaS₂'s bare levels, and so the dipole, are those of its partly filled plane, and may be far from a real surface's. So may the line-up, where the crystals hardly bond."]}, "run_times": ["structure search with the learned potential PET-MAD and D3 (108 atoms): 209 s on 16 vCPUs (AMD EPYC).", "r²SCAN+rVV10 potentials and edges of a bulk crystal in our DFT code (4 atoms): 6 s on 16 vCPUs (AMD EPYC).", "HSE06 band edges of a bulk crystal in our DFT code (4 atoms): 11 s on 16 vCPUs (AMD EPYC).", "r²SCAN+rVV10 relaxation of a slab in our DFT code, 3 runs (48 to 108 atoms): 33 to 220 s each on 16 vCPUs (AMD EPYC).", "r²SCAN+rVV10 single point of a slab in our DFT code, 3 runs (48 to 108 atoms): 31 to 213 s each on 16 vCPUs (AMD EPYC)."]}